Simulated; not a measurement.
{"material": "P4₂/mnm SnO₂(110) on F-43m BeS(110)", "family": "junctions of semiconductors and insulators", "design": {"substrate": "BeS", "film": "SnO2", "fit": 1}, "method": "One abrupt interface between two stoichiometric slabs in vacuum, at 0 K, with the film strained to the substrate. Indices are on the axes of each space group's standard setting. Each crystal was relaxed beforehand in r²SCAN+rVV10 in VASP. The learned potential PET-MAD ranked its faces and endings, and with D3 chose the arrangement, and but for magnetic metals and some other magnets set the film's thinning and inner displacements and each slab's far face, which DFT holds as they are. r²SCAN+rVV10 in our DFT code (PAW, 480 eV, dipole correction) relaxed up to 6 Å on each side of the interface, and the same atoms of each slab alone, for up to three pairs of endings. The values are those of the pair with the highest work of separation less the cost of its two cuts, which is the potential's less what the bare slabs gain in DFT. Band edges are those of the unstrained bulk crystals in HSE06, plus any spin–orbit shift from r²SCAN in VASP, lined up by the atoms' potentials in each slab's middle, and followed to the interface along any field there.", "check_against_measurements": {"summary": "The valence offsets were compared with published measurements on 103 pairs, whatever face was measured, and the conduction offsets on 40, many of them derived from measured gaps. They were 0.91 and 0.93 eV off (root mean square). Half of the valence offsets were within 0.38 eV, but 19 missed by over 1 eV, and the worst by 3.9 eV. Sorted afterwards, those with a face that is said to be made neutral by a partly filled plane, or with a warning of a field, did no better than predicting no change, and those with a gap of over 6 eV were about 1.2 eV off. The work and the dipole are unchecked. About a fifth of the library was added after this comparison: most of its magnets, ordered alloys and semimetals, every crystal of over 24 atoms, and those with Pr, Nd or a noble gas.", "properties": {"valence offset": {"bar": "missed, with a mean error in a change of 0.92 eV, against a bar of 0.35 and 1.76 for predicting no change", "least_change_taken_as_resolved": "0.95 eV"}, "conduction offset": {"bar": "missed, with a mean error in a change of 0.70 eV, against a bar of 0.35 and 1.42 for predicting no change", "least_change_taken_as_resolved": "0.95 eV"}}}, "known_limit": "Our DFT code often warns that a k-mesh, which is shifted off Γ, lacks the crystal's symmetry. For 107 bulk crystals with that warning, the HSE06 gaps were within 0.1 eV of VASP's. Its effect on the slabs is untested.", "warnings": ["Nothing tests how far the two crystals would react in time, or whether this interface could be grown. Other faces, endings or oxygen contents can give very different values."], "substrate": {"formula": "BeS", "space_group": "F-43m", "lattice_lengths_A": [4.865, 4.865, 4.865], "face": "(110)", "cells_in_the_ending": 1, "outer_planes_before_relaxing": "BeS, BeS at 1.7 Å", "on_the_relaxed_bare_face": "each element's outermost atom lies at a depth of 0.0 Å for S and 0.5 Å for Be", "hse06_gap_eV": 4.08, "r2scan_rvv10_gap_without_spin_orbit_coupling_eV": 3.53, "spin_orbit_coupling_included": false, "bare_ionisation_energy_eV": 7.18, "bare_electron_affinity_eV": 3.1}, "film": {"formula": "SnO2", "space_group": "P4_2/mnm", "lattice_lengths_A": [4.752, 4.752, 3.205], "face": "(110)", "cells_in_the_ending": 1, "outer_planes_before_relaxing": "O, Sn₂O₂ at 1.3 Å, O at 2.6 Å", "on_the_relaxed_bare_face": "each element's outermost atom lies at a depth of 0.0 Å for O and 1.2 Å for Sn", "note": "The lattice lengths are the unstrained crystal's, and the bare levels the strained film's.", "hse06_gap_eV": 2.85, "r2scan_rvv10_gap_without_spin_orbit_coupling_eV": 1.75, "spin_orbit_coupling_included": true, "bare_ionisation_energy_eV": 8.99, "bare_electron_affinity_eV": 6.14}, "fit": "3 cells of SnO₂(110) on 4 of BeS(110), with [1-10] along [1-10], in 66.9 Å² and 196 atoms; the film is strained by +2.4% and +1.2% in the plane and −0.3% along its normal", "values": {"valence_offset_eV": -1.82, "conduction_offset_eV": -3.05, "work_of_separation_J_per_m2": 0.65, "shortest_distance_across_A": 1.59, "interface_dipole_eV": -0.01, "alignment": "staggered (type II), with the lower conduction edge in SnO₂ and the higher valence edge in BeS"}, "standard_errors": {}, "definitions": {"valence_offset_eV": "The film's valence edge less the substrate's.", "conduction_offset_eV": "The film's conduction edge less the substrate's.", "work_of_separation_J_per_m2": "The energy to part the interface into two relaxed slabs, with the film still strained.", "shortest_distance_across_A": "The shortest distance between an atom of the substrate and one of the film.", "interface_dipole_eV": "How far joining raises the film's levels against the substrate's, from where a common vacuum level puts them."}, "search": ["the learned potential PET-MAD, with D3's dispersion, relaxed 32 placings, and has a work of separation of 0.63 J/m² for this one", "BeS ends, before relaxing and in one cell of its face, in BeS, BeS at 1.7 Å", "SnO₂ ends, before relaxing and in one cell of its face, in O, Sn₂O₂ at 1.3 Å, O at 2.6 Å"], "other_endings": [], "bonding": "shortest distance across 1.59 Å (O–Be, the film's atom first); contacts within 1.17 times their covalent radii and 0.7 Å of both atoms' shortest: O–Be 3.0 per nm² at 1.59–1.60 Å", "structure": {"cell_A": [[6.88, 0.0, 0.0], [0.0, 9.729, 0.0], [0.0, 0.0, 51.84]], "symbols": "Be S Be S Be S Be S Be S Be S Be S Be S Be S Be S Be S Be S Be S Be S Be S Be S Be S Be S Be S Be S Be S Be S Be S Be S Be S Be S Be S Be S Be S Be S Be S Be S Be S Be S Be S Be S Be S Be S Be S Be S Be S Be S Be S Be S O Sn Sn O O O O Sn Sn O O O O Sn Sn O O O O Sn Sn O O O O Sn Sn O O O O Sn Sn O O O O Sn Sn O O O O Sn Sn O O O O Sn Sn O O O O Sn Sn O O O O Sn Sn O O O O Sn Sn O O O O Sn Sn O O O O Sn Sn O O O O Sn Sn O O O O Sn Sn O O O O Sn Sn O O O O Sn Sn O O O", "substrate_atoms": 88, "positions_from_the_learned_potential_A": [[6.88, 9.39, 7.26], [1.72, 3.59, 6.76], [1.72, 2.43, 8.51], [0.0, 1.22, 8.57], [0.0, 9.73, 10.3], [1.72, 3.64, 10.27], [1.72, 2.43, 11.99], [0.0, 1.22, 11.99], [0.0, 0.0, 13.71], [1.72, 3.65, 13.71], [1.72, 2.43, 15.43], [0.0, 1.22, 15.43], [0.0, 0.0, 17.15], [1.72, 3.65, 17.15], [1.72, 2.43, 18.87], [0.0, 1.22, 18.87], [6.88, 0.05, 20.67], [1.71, 3.63, 20.56], [1.65, 2.44, 22.34], [6.88, 1.17, 22.48], [0.11, 9.33, 24.22], [1.75, 3.76, 23.87], [6.88, 4.53, 7.26], [1.72, 8.45, 6.76], [1.72, 7.3, 8.51], [0.0, 6.08, 8.57], [0.0, 4.86, 10.3], [1.72, 8.51, 10.27], [1.72, 7.3, 11.99], [0.0, 6.08, 11.99], [0.0, 4.86, 13.71], [1.72, 8.51, 13.71], [1.72, 7.3, 15.43], [0.0, 6.08, 15.43], [0.0, 4.86, 17.15], [1.72, 8.51, 17.15], [1.72, 7.3, 18.87], [0.0, 6.08, 18.87], [6.87, 4.84, 20.61], [1.71, 8.54, 20.53], [1.72, 7.22, 22.16], [6.85, 6.09, 22.31], [0.2, 5.1, 24.19], [1.83, 8.28, 23.84], [3.44, 9.39, 7.26], [5.16, 3.59, 6.76], [5.16, 2.43, 8.51], [3.44, 1.22, 8.57], [3.44, 9.73, 10.3], [5.16, 3.64, 10.27], [5.16, 2.43, 11.99], [3.44, 1.22, 11.99], [3.44, 0.0, 13.71], [5.16, 3.65, 13.71], [5.16, 2.43, 15.43], [3.44, 1.22, 15.43], [3.44, 0.0, 17.15], [5.16, 3.65, 17.15], [5.16, 2.43, 18.87], [3.44, 1.22, 18.87], [3.44, 0.02, 20.58], [5.18, 3.6, 20.63], [5.21, 2.43, 22.47], [3.43, 1.27, 22.3], [3.43, 9.37, 23.49], [5.11, 3.68, 24.21], [3.44, 4.53, 7.26], [5.16, 8.45, 6.76], [5.16, 7.3, 8.51], [3.44, 6.08, 8.57], [3.44, 4.86, 10.3], [5.16, 8.51, 10.27], [5.16, 7.3, 11.99], [3.44, 6.08, 11.99], [3.44, 4.86, 13.71], [5.16, 8.51, 13.71], [5.16, 7.3, 15.43], [3.44, 6.08, 15.43], [3.44, 4.86, 17.15], [5.16, 8.51, 17.15], [5.16, 7.3, 18.87], [3.44, 6.08, 18.87], [3.46, 4.8, 20.54], [5.16, 8.55, 20.58], [5.17, 7.31, 22.29], [3.49, 6.08, 22.16], [3.47, 4.59, 23.51], [5.08, 8.44, 24.08], [4.06, 5.95, 45.08], [0.63, 5.95, 43.67], [4.06, 7.57, 43.92], [6.24, 7.57, 43.92], [1.89, 7.58, 43.92], [4.07, 5.95, 42.49], [0.62, 5.95, 41.68], [4.07, 5.95, 40.45], [0.63, 7.57, 40.37], [2.72, 7.57, 40.4], [5.41, 7.58, 40.4], [0.63, 5.95, 39.12], [4.06, 5.95, 38.36], [0.63, 5.95, 37.07], [4.07, 7.57, 37.07], [6.18, 7.57, 37.07], [1.96, 7.58, 37.07], [4.07, 5.95, 35.78], [0.62, 5.95, 35.01], [4.07, 5.95, 33.72], [0.63, 7.57, 33.72], [2.74, 7.57, 33.72], [5.4, 7.58, 33.72], [0.63, 5.95, 32.43], [4.06, 5.95, 31.66], [0.63, 5.96, 30.36], [4.05, 7.58, 30.44], [6.16, 7.57, 30.33], [1.95, 7.57, 30.39], [3.97, 5.97, 29.15], [0.7, 5.97, 28.23], [4.03, 5.95, 27.19], [0.58, 7.55, 26.85], [2.75, 7.54, 26.84], [5.34, 7.53, 27.07], [0.4, 5.83, 25.6], [4.06, 9.2, 45.08], [0.63, 9.2, 43.67], [4.06, 1.09, 43.92], [6.24, 1.09, 43.92], [1.89, 1.09, 43.92], [4.07, 9.19, 42.49], [0.62, 9.2, 41.68], [4.07, 9.2, 40.45], [0.63, 1.09, 40.37], [2.72, 1.09, 40.4], [5.41, 1.09, 40.4], [0.63, 9.2, 39.12], [4.06, 9.2, 38.36], [0.63, 9.2, 37.07], [4.07, 1.09, 37.07], [6.18, 1.08, 37.07], [1.96, 1.1, 37.07], [4.07, 9.2, 35.78], [0.62, 9.2, 35.01], [4.07, 9.2, 33.72], [0.63, 1.09, 33.72], [2.74, 1.08, 33.72], [5.4, 1.1, 33.72], [0.63, 9.2, 32.43], [4.06, 9.2, 31.66], [0.62, 9.18, 30.37], [4.06, 1.1, 30.37], [6.16, 1.08, 30.33], [1.96, 1.07, 30.39], [4.0, 9.18, 29.08], [0.7, 9.14, 28.29], [4.06, 9.18, 27.06], [0.62, 1.11, 27.1], [2.77, 1.07, 26.76], [5.32, 1.06, 27.04], [0.34, 9.31, 25.79], [4.06, 2.71, 45.08], [0.63, 2.71, 43.67], [4.06, 4.33, 43.92], [6.24, 4.33, 43.92], [1.89, 4.33, 43.92], [4.07, 2.71, 42.49], [0.62, 2.71, 41.68], [4.07, 2.71, 40.45], [0.63, 4.33, 40.37], [2.72, 4.33, 40.4], [5.41, 4.33, 40.4], [0.63, 2.71, 39.12], [4.06, 2.71, 38.36], [0.63, 2.71, 37.07], [4.07, 4.33, 37.07], [6.18, 4.33, 37.07], [1.96, 4.34, 37.07], [4.07, 2.71, 35.78], [0.62, 2.71, 35.01], [4.07, 2.71, 33.72], [0.63, 4.33, 33.72], [2.74, 4.33, 33.72], [5.4, 4.34, 33.72], [0.63, 2.71, 32.43], [4.06, 2.71, 31.66], [0.63, 2.71, 30.41], [4.06, 4.32, 30.4], [6.16, 4.34, 30.34], [1.95, 4.35, 30.39], [4.01, 2.71, 29.03], [0.73, 2.72, 28.41], [4.12, 2.73, 26.95], [0.61, 4.29, 27.01], [2.77, 4.37, 26.86], [5.36, 4.4, 27.18], [0.38, 2.66, 25.91]], "relaxed_positions_A": [[6.88, 9.39, 7.26], [1.72, 3.59, 6.76], [1.72, 2.43, 8.51], [0.0, 1.22, 8.57], [0.0, 9.73, 10.3], [1.72, 3.64, 10.27], [1.72, 2.43, 11.99], [0.0, 1.22, 11.99], [0.0, 0.0, 13.71], [1.72, 3.65, 13.71], [1.72, 2.43, 15.43], [0.0, 1.22, 15.43], [0.0, 0.0, 17.15], [1.72, 3.65, 17.15], [1.72, 2.43, 18.87], [0.0, 1.22, 18.87], [6.87, 0.04, 20.66], [1.7, 3.63, 20.57], [1.64, 2.45, 22.34], [6.87, 1.16, 22.5], [0.11, 9.37, 24.2], [1.74, 3.73, 23.92], [6.88, 4.53, 7.26], [1.72, 8.45, 6.76], [1.72, 7.3, 8.51], [0.0, 6.08, 8.57], [0.0, 4.86, 10.3], [1.72, 8.51, 10.27], [1.72, 7.3, 11.99], [0.0, 6.08, 11.99], [0.0, 4.86, 13.71], [1.72, 8.51, 13.71], [1.72, 7.3, 15.43], [0.0, 6.08, 15.43], [0.0, 4.86, 17.15], [1.72, 8.51, 17.15], [1.72, 7.3, 18.87], [0.0, 6.08, 18.87], [6.86, 4.84, 20.6], [1.71, 8.54, 20.54], [1.72, 7.23, 22.16], [6.85, 6.09, 22.32], [0.32, 5.19, 24.19], [1.82, 8.28, 23.86], [3.44, 9.39, 7.26], [5.16, 3.59, 6.76], [5.16, 2.43, 8.51], [3.44, 1.22, 8.57], [3.44, 9.73, 10.3], [5.16, 3.64, 10.27], [5.16, 2.43, 11.99], [3.44, 1.22, 11.99], [3.44, 0.0, 13.71], [5.16, 3.65, 13.71], [5.16, 2.43, 15.43], [3.44, 1.22, 15.43], [3.44, 0.0, 17.15], [5.16, 3.65, 17.15], [5.16, 2.43, 18.87], [3.44, 1.22, 18.87], [3.44, 0.02, 20.57], [5.17, 3.6, 20.65], [5.18, 2.41, 22.48], [3.41, 1.26, 22.3], [3.4, 9.4, 23.51], [5.05, 3.65, 24.27], [3.44, 4.53, 7.26], [5.16, 8.45, 6.76], [5.16, 7.3, 8.51], [3.44, 6.08, 8.57], [3.44, 4.86, 10.3], [5.16, 8.51, 10.27], [5.16, 7.3, 11.99], [3.44, 6.08, 11.99], [3.44, 4.86, 13.71], [5.16, 8.51, 13.71], [5.16, 7.3, 15.43], [3.44, 6.08, 15.43], [3.44, 4.86, 17.15], [5.16, 8.51, 17.15], [5.16, 7.3, 18.87], [3.44, 6.08, 18.87], [3.46, 4.81, 20.53], [5.16, 8.54, 20.6], [5.15, 7.31, 22.31], [3.48, 6.07, 22.19], [3.45, 4.59, 23.54], [5.06, 8.47, 24.13], [4.07, 5.98, 45.05], [0.64, 5.98, 43.65], [4.08, 7.6, 43.9], [6.25, 7.6, 43.89], [1.91, 7.6, 43.89], [4.08, 5.98, 42.46], [0.64, 5.98, 41.65], [4.08, 5.98, 40.42], [0.64, 7.6, 40.34], [2.74, 7.6, 40.38], [5.42, 7.6, 40.37], [0.64, 5.98, 39.1], [4.08, 5.98, 38.34], [0.64, 5.98, 37.04], [4.08, 7.6, 37.04], [6.19, 7.6, 37.04], [1.97, 7.61, 37.04], [4.08, 5.98, 35.75], [0.64, 5.98, 34.99], [4.08, 5.98, 33.69], [0.64, 7.6, 33.69], [2.75, 7.6, 33.69], [5.41, 7.61, 33.69], [0.64, 5.98, 32.4], [4.08, 5.98, 31.64], [0.64, 5.99, 30.32], [4.07, 7.61, 30.4], [6.18, 7.6, 30.32], [1.96, 7.6, 30.38], [3.99, 6.0, 29.13], [0.73, 6.01, 28.23], [4.06, 5.98, 27.15], [0.62, 7.59, 26.84], [2.76, 7.58, 26.85], [5.38, 7.56, 27.08], [0.44, 5.88, 25.61], [4.07, 9.22, 45.05], [0.64, 9.22, 43.65], [4.08, 1.12, 43.9], [6.25, 1.12, 43.89], [1.91, 1.12, 43.89], [4.08, 9.22, 42.46], [0.64, 9.22, 41.65], [4.08, 9.22, 40.42], [0.64, 1.11, 40.34], [2.74, 1.12, 40.38], [5.42, 1.12, 40.37], [0.64, 9.22, 39.1], [4.08, 9.22, 38.34], [0.64, 9.22, 37.04], [4.08, 1.11, 37.04], [6.19, 1.11, 37.04], [1.97, 1.12, 37.04], [4.08, 9.22, 35.75], [0.64, 9.22, 34.99], [4.08, 9.22, 33.69], [0.64, 1.11, 33.69], [2.75, 1.11, 33.69], [5.41, 1.12, 33.69], [0.64, 9.22, 32.4], [4.08, 9.22, 31.64], [0.64, 9.21, 30.33], [4.07, 1.12, 30.31], [6.18, 1.1, 30.32], [1.98, 1.1, 30.38], [4.02, 9.2, 29.05], [0.73, 9.18, 28.28], [4.09, 9.21, 27.01], [0.64, 1.14, 27.07], [2.79, 1.1, 26.73], [5.35, 1.08, 27.05], [0.35, 9.34, 25.78], [4.07, 2.74, 45.05], [0.64, 2.74, 43.65], [4.08, 4.36, 43.9], [6.25, 4.36, 43.89], [1.91, 4.36, 43.89], [4.08, 2.73, 42.46], [0.64, 2.74, 41.65], [4.08, 2.74, 40.42], [0.64, 4.36, 40.34], [2.74, 4.36, 40.38], [5.42, 4.36, 40.37], [0.64, 2.74, 39.1], [4.08, 2.74, 38.34], [0.64, 2.74, 37.04], [4.08, 4.36, 37.04], [6.19, 4.35, 37.04], [1.97, 4.37, 37.04], [4.08, 2.74, 35.75], [0.64, 2.74, 34.99], [4.08, 2.74, 33.69], [0.64, 4.36, 33.69], [2.75, 4.35, 33.69], [5.41, 4.37, 33.69], [0.64, 2.74, 32.4], [4.08, 2.74, 31.64], [0.65, 2.74, 30.38], [4.07, 4.34, 30.35], [6.18, 4.37, 30.33], [1.97, 4.37, 30.39], [4.03, 2.74, 28.99], [0.77, 2.75, 28.4], [4.17, 2.77, 26.85], [0.63, 4.33, 27.01], [2.79, 4.4, 26.86], [5.39, 4.44, 27.19], [0.35, 2.7, 25.92]], "largest_force_eV_per_A": 0.042}, "run_times": ["structure search with the learned potential PET-MAD and D3 (196 atoms): 528 s on 16 vCPUs (AMD EPYC).", "r²SCAN+rVV10 potentials and edges of a bulk crystal in our DFT code, 2 runs (2 to 6 atoms): 4 to 6 s each on 16 vCPUs (AMD EPYC, Intel Xeon).", "HSE06 band edges of a bulk crystal in our DFT code, 2 runs (2 to 6 atoms): 5 to 6 s each on 16 vCPUs (AMD EPYC).", "r²SCAN+rVV10 relaxation of a slab in our DFT code, 3 runs (88 to 196 atoms): 27 to 257 s each on 16 vCPUs (AMD EPYC).", "r²SCAN+rVV10 single point of a slab in our DFT code, 3 runs (88 to 196 atoms): 17 to 113 s each on 16 vCPUs (AMD EPYC)."]}